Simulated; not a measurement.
{"material": "P-42₁c Pd₄S(100) on F-43m BeTe(110)", "family": "metals on semiconductors and insulators", "design": {"substrate": "BeTe", "film": "Pd4S", "fit": 1}, "method": "One abrupt interface between two stoichiometric slabs in vacuum, at 0 K, with the film strained to the substrate. Indices are on the axes of each space group's standard setting. Each crystal was relaxed beforehand in r²SCAN+rVV10 in VASP. The learned potential PET-MAD ranked its faces and endings, and with D3 chose the arrangement, and but for magnetic metals and some other magnets set the film's thinning and inner displacements and each slab's far face, which DFT holds as they are. r²SCAN+rVV10 in our DFT code (PAW, 480 eV, dipole correction) relaxed up to 6 Å on each side of the interface, and the same atoms of each slab alone, for up to three pairs of endings. The values are those of the pair with the highest work of separation less the cost of its two cuts, which is the potential's less what the bare slabs gain in DFT. Band edges are those of the unstrained bulk crystals in HSE06, plus any spin–orbit shift from r²SCAN in VASP, lined up by the atoms' potentials in each slab's middle, and followed to the interface along any field there.", "check_against_measurements": {"summary": "The barriers were compared with published measurements on 249 pairs, whatever face was measured and with a pair's two barriers related by its measured gap, and were 0.45 eV off for electrons and 0.53 for holes (root mean square), with the largest misses on wide gaps. Their differences between two substrates under one metal beat predicting none, though for electrons only narrowly without the gaps of over 5 eV, but those between two metals on one substrate didn't: they were 0.44 eV off against 0.38, though 70% of those measured at 0.2 eV or more had the right sign. The works were compared with those of 62 pairs, mostly from liquid drops on ceramics or glass and then raised by 28% (the median by which the solid metals' calculated surface energies exceed their liquids' measured surface tensions), and were 0.76 J/m² too high on average, most of all on nitrides, SiC and diamond, and their differences were worse than predicting none (1.04 against 0.54 J/m²). The dipole is unchecked. Where two metals' barriers were calculated to differ by 0.65 eV or more, the measured difference was typically a third of that, so a ranking of metals is the calculation's, and may not hold in real contacts. The 25 electron barriers that were calculated at 0.6 eV or less, with 1.5 eV or more for holes, were 0.5 eV too low on average. About a fifth of the library was added after this comparison: most of its magnets, ordered alloys and semimetals, every crystal of over 24 atoms, and those with Pr, Nd or a noble gas. Eleven electron barriers with those metals, seven of them Cr's, were then 0.77 eV off, or 0.43 without Cr on BN, which was 2.2 eV too low. Three more were stopped unfinished.", "properties": {"electron barrier": {"bar": "missed, with an error in a change of substrate of 0.63 eV, against a bar of 0.40 and 1.31 for predicting no change", "least_change_taken_as_resolved": "0.65 eV"}, "hole barrier": {"bar": "missed, with an error in a change of substrate of 0.80 eV, against a bar of 0.40 and 1.71 for predicting no change", "least_change_taken_as_resolved": "0.8 eV"}}, "failed": {"a barrier's change between two metals on one substrate": "an error of 0.44 eV, against a bar of 0.40 and 0.38 for predicting no change", "work of separation": "an error in a change of 1.04 J/m², against a bar of 0.45 and 0.54 for predicting no change"}}, "known_limit": "Against measurements of liquid metals on crystals with a gap, this method's works of separation did worse than predicting no change. They are those of ideal, clean faces, and can be many times the measured ones, above all on diamond, SiC and nitrides. Our DFT code often warns that a k-mesh, which is shifted off Γ, lacks the crystal's symmetry. For 107 bulk crystals with that warning, the HSE06 gaps were within 0.1 eV of VASP's. Its effect on the slabs is untested.", "warnings": ["Nothing tests how far the two crystals would react in time, or whether this interface could be grown. Other faces, endings or oxygen contents can give very different values."], "caution": "Some of these results are doubtful; see the notes after them.", "substrate": {"formula": "BeTe", "space_group": "F-43m", "lattice_lengths_A": [5.645, 5.645, 5.645], "face": "(110)", "cells_in_the_ending": 1, "outer_planes_before_relaxing": "BeTe, BeTe at 2.0 Å", "on_the_relaxed_bare_face": "each element's outermost atom lies at a depth of 0.0 Å for Te and 0.6 Å for Be", "hse06_gap_eV": 2.38, "r2scan_rvv10_gap_without_spin_orbit_coupling_eV": 2.3, "spin_orbit_coupling_included": true, "bare_ionisation_energy_eV": 5.42, "bare_electron_affinity_eV": 3.03}, "film": {"formula": "Pd4S", "space_group": "P-42_1c", "lattice_lengths_A": [5.136, 5.136, 5.599], "face": "(100)", "cells_in_the_ending": 1, "outer_planes_before_relaxing": "Pd, Pd₂ at 0.5 Å, Pd at 1.1 Å, S at 1.8 Å", "on_the_relaxed_bare_face": "each element's outermost atom lies at a depth of 0.0 Å for Pd and 1.0 Å for S", "note": "The lattice lengths are the unstrained crystal's, and the bare levels the strained film's.", "bare_work_function_eV": 5.02}, "fit": "3 cells of Pd₄S(100) on 4 of BeTe(110), with [001] along [001], in 90.1 Å² and 155 atoms; the film is strained by +3.6% and +0.8% in the plane and −2.2% along its normal", "values": {"electron_barrier_eV": 1.61, "hole_barrier_eV": 0.78, "work_of_separation_J_per_m2": 1.79, "shortest_distance_across_A": 2.21, "interface_dipole_eV": 0.38}, "standard_errors": {}, "definitions": {"electron_barrier_eV": "The substrate's conduction edge less the Fermi level.", "hole_barrier_eV": "The Fermi level less the substrate's valence edge.", "work_of_separation_J_per_m2": "The energy to part the interface into two relaxed slabs, with the film still strained.", "shortest_distance_across_A": "The shortest distance between an atom of the substrate and one of the film.", "interface_dipole_eV": "How far joining raises the film's levels against the substrate's, from where a common vacuum level puts them."}, "search": ["the learned potential PET-MAD, with D3's dispersion, relaxed 32 placings of 2 pairs of endings, and has a work of separation of 1.74 J/m² for this one", "BeTe ends, before relaxing and in one cell of its face, in BeTe, BeTe at 2.0 Å", "Pd₄S ends, before relaxing and in one cell of its face, in Pd, Pd₂ at 0.5 Å, Pd at 1.1 Å, S at 1.8 Å"], "other_endings": ["in the same DFT with Pd₄S ending in S, Pd at 0.8 Å, Pd₂ at 1.3 Å, Pd at 1.8 Å, which ranks 0.78 J/m² behind: electron barrier 1.91 eV, hole barrier 0.48 eV, dipole +0.58 eV and work of separation 1.00 J/m², with a bare work function of 5.52 eV for Pd₄S and S–Be nearest across (its joined cell's furthest atom, of Pd, moved 0.40 Å; less sure, for a slab that may have changed form)"], "bonding": "shortest distance across 2.21 Å (Pd–Be, the film's atom first); contacts within 1.17 times their covalent radii and 0.7 Å of both atoms' shortest: Pd–Be 13.3 per nm² at 2.21–2.50 Å, Pd–Te 13.3 per nm² at 2.58–2.70 Å", "structure": {"cell_A": [[0.0, 5.645, 0.0], [-15.966, 0.0, 0.0], [0.0, 0.0, 44.8]], "symbols": "Be Te Be Te Be Te Be Te Be Te Be Te Be Te Be Te Be Te Be Te Be Te Be Te Be Te Be Te Be Te Be Te Be Te Be Te Be Te Be Te Be Te Be Te Be Te Be Te Be Te Be Te Be Te Be Te Be Te Be Te Be Te Be Te Be Te Be Te Be Te Be Te Be Te Be Te Be Te Be Te S Pd Pd Pd Pd S Pd Pd Pd Pd S Pd Pd Pd Pd S Pd Pd Pd Pd S Pd Pd Pd Pd S Pd Pd Pd Pd S Pd Pd Pd Pd S Pd Pd Pd Pd S Pd Pd Pd Pd S Pd Pd Pd Pd S Pd Pd Pd Pd S Pd Pd Pd Pd S Pd Pd Pd Pd S Pd Pd Pd Pd S Pd Pd Pd Pd", "substrate_atoms": 80, "positions_from_the_learned_potential_A": [[-9.97, 2.41, 7.45], [-11.97, 1.3, 6.81], [-11.97, 0.01, 8.89], [-9.98, 4.24, 8.97], [-9.98, 2.81, 10.96], [-11.97, 1.4, 10.94], [-11.97, 0.0, 12.93], [-9.98, 4.23, 12.93], [-9.98, 2.82, 14.93], [-11.97, 1.41, 14.93], [-11.97, 0.0, 16.93], [-9.98, 4.23, 16.93], [-9.98, 2.82, 18.92], [-11.97, 1.41, 18.92], [-11.97, 5.64, 20.93], [-9.98, 4.24, 20.93], [-10.01, 2.82, 22.89], [-11.94, 1.38, 22.96], [-12.39, 0.72, 25.44], [-10.05, 3.64, 25.24], [-5.98, 2.41, 7.45], [-7.98, 1.3, 6.81], [-7.98, 0.01, 8.89], [-5.98, 4.24, 8.97], [-5.99, 2.81, 10.96], [-7.98, 1.4, 10.94], [-7.98, 0.0, 12.93], [-5.99, 4.23, 12.93], [-5.99, 2.82, 14.93], [-7.98, 1.41, 14.93], [-7.98, 0.0, 16.93], [-5.99, 4.23, 16.93], [-5.99, 2.82, 18.92], [-7.98, 1.41, 18.92], [-8.0, 5.63, 20.88], [-5.98, 4.28, 20.87], [-6.0, 2.83, 22.76], [-7.99, 1.42, 22.83], [-7.53, 0.57, 25.04], [-6.22, 4.07, 24.94], [-1.99, 2.41, 7.45], [-3.99, 1.3, 6.81], [-3.99, 0.01, 8.89], [-1.99, 4.24, 8.97], [-1.99, 2.81, 10.96], [-3.99, 1.4, 10.94], [-3.99, 0.0, 12.93], [-2.0, 4.23, 12.93], [-2.0, 2.82, 14.93], [-3.99, 1.41, 14.93], [-3.99, 0.0, 16.93], [-2.0, 4.23, 16.93], [-2.0, 2.82, 18.92], [-3.99, 1.41, 18.92], [-3.98, 5.64, 20.91], [-1.99, 4.24, 20.9], [-1.97, 2.78, 22.84], [-4.02, 1.45, 22.9], [-4.23, 0.82, 25.22], [-1.86, 4.25, 24.82], [-13.97, 2.41, 7.45], [-15.96, 1.3, 6.81], [-15.96, 0.01, 8.89], [-13.97, 4.24, 8.97], [-13.97, 2.81, 10.96], [-15.96, 1.4, 10.94], [0.0, 0.0, 12.93], [-13.97, 4.23, 12.93], [-13.97, 2.82, 14.93], [-15.97, 1.41, 14.93], [-15.97, 0.0, 16.93], [-13.97, 4.23, 16.93], [-13.97, 2.82, 18.92], [0.0, 1.41, 18.92], [-0.01, 0.02, 20.94], [-13.97, 4.25, 20.85], [-13.96, 2.69, 22.69], [-0.01, 1.38, 22.98], [-15.79, 5.63, 25.16], [-13.77, 4.32, 24.5], [-4.09, 2.11, 37.99], [-5.17, 3.92, 37.0], [-5.89, 1.14, 36.88], [-3.23, 0.33, 36.72], [-2.53, 3.12, 36.6], [-1.42, 4.98, 35.69], [-4.67, 2.54, 34.78], [-4.76, 5.33, 34.4], [-2.0, 1.16, 34.21], [-2.25, 3.87, 33.88], [-3.94, 1.49, 32.96], [-5.36, 3.51, 32.3], [-5.79, 0.69, 31.9], [-3.12, 5.28, 31.73], [-2.64, 2.53, 31.47], [-1.27, 4.39, 30.56], [-5.18, 2.48, 29.83], [-4.77, 5.25, 29.31], [-2.04, 0.63, 29.31], [-2.62, 3.43, 28.86], [-3.89, 1.49, 28.2], [-5.29, 3.19, 27.19], [-5.92, 0.45, 26.67], [-3.21, 5.29, 26.8], [-2.85, 2.32, 26.27], [-9.41, 2.11, 37.99], [-10.5, 3.92, 37.0], [-11.21, 1.14, 36.88], [-8.55, 0.33, 36.72], [-7.85, 3.12, 36.6], [-6.75, 4.98, 35.69], [-10.0, 2.54, 34.78], [-10.08, 5.33, 34.4], [-7.32, 1.16, 34.21], [-7.57, 3.87, 33.88], [-9.26, 1.49, 32.96], [-10.69, 3.51, 32.3], [-11.11, 0.69, 31.9], [-8.44, 5.28, 31.73], [-7.98, 2.54, 31.44], [-6.56, 4.44, 30.56], [-10.47, 2.64, 29.69], [-9.99, 5.42, 29.37], [-7.31, 0.74, 29.22], [-7.8, 3.57, 28.83], [-9.1, 1.64, 28.14], [-11.48, 4.9, 27.0], [-11.31, 2.01, 26.99], [-8.77, 5.43, 26.73], [-7.88, 2.5, 26.26], [-14.73, 2.11, 37.99], [-15.82, 3.92, 37.0], [-0.56, 1.14, 36.88], [-13.88, 0.33, 36.72], [-13.18, 3.12, 36.6], [-12.07, 4.98, 35.69], [-15.32, 2.54, 34.78], [-15.4, 5.33, 34.4], [-12.64, 1.16, 34.21], [-12.9, 3.87, 33.88], [-14.59, 1.49, 32.96], [-0.04, 3.51, 32.3], [-0.47, 0.69, 31.9], [-13.77, 5.28, 31.73], [-13.3, 2.53, 31.44], [-11.85, 4.42, 30.54], [-15.94, 2.6, 29.65], [-15.36, 5.3, 29.41], [-12.57, 0.71, 29.23], [-13.18, 3.52, 28.85], [-14.49, 1.54, 28.31], [-0.49, 4.01, 27.09], [-0.52, 1.22, 26.99], [-14.09, 5.43, 26.85], [-13.96, 2.53, 26.34]], "relaxed_positions_A": [[-9.97, 2.41, 7.45], [-11.97, 1.3, 6.81], [-11.97, 0.01, 8.89], [-9.98, 4.24, 8.97], [-9.98, 2.81, 10.96], [-11.97, 1.4, 10.94], [-11.97, 0.0, 12.93], [-9.98, 4.23, 12.93], [-9.98, 2.82, 14.93], [-11.97, 1.41, 14.93], [-11.97, 0.0, 16.93], [-9.98, 4.23, 16.93], [-9.98, 2.82, 18.92], [-11.97, 1.41, 18.92], [-11.97, 5.64, 20.93], [-9.98, 4.24, 20.93], [-10.02, 2.82, 22.89], [-11.94, 1.38, 22.95], [-12.41, 0.76, 25.46], [-10.06, 3.69, 25.25], [-5.98, 2.41, 7.45], [-7.98, 1.3, 6.81], [-7.98, 0.01, 8.89], [-5.98, 4.24, 8.97], [-5.99, 2.81, 10.96], [-7.98, 1.4, 10.94], [-7.98, 0.0, 12.93], [-5.99, 4.23, 12.93], [-5.99, 2.82, 14.93], [-7.98, 1.41, 14.93], [-7.98, 0.0, 16.93], [-5.99, 4.23, 16.93], [-5.99, 2.82, 18.92], [-7.98, 1.41, 18.92], [-8.0, 5.64, 20.89], [-5.99, 4.28, 20.88], [-6.0, 2.85, 22.78], [-7.99, 1.45, 22.83], [-7.58, 0.63, 25.06], [-6.27, 4.07, 24.99], [-1.99, 2.41, 7.45], [-3.99, 1.3, 6.81], [-3.99, 0.01, 8.89], [-1.99, 4.24, 8.97], [-1.99, 2.81, 10.96], [-3.99, 1.4, 10.94], [-3.99, 0.0, 12.93], [-2.0, 4.23, 12.93], [-2.0, 2.82, 14.93], [-3.99, 1.41, 14.93], [-3.99, 0.0, 16.93], [-2.0, 4.23, 16.93], [-2.0, 2.82, 18.92], [-3.99, 1.41, 18.92], [-3.98, 5.65, 20.92], [-1.99, 4.24, 20.92], [-1.96, 2.8, 22.88], [-4.02, 1.47, 22.9], [-4.15, 0.83, 25.23], [-1.82, 4.24, 24.88], [-13.97, 2.41, 7.45], [-15.96, 1.3, 6.81], [-15.96, 0.01, 8.89], [-13.97, 4.24, 8.97], [-13.97, 2.81, 10.96], [-15.96, 1.4, 10.94], [0.0, 0.0, 12.93], [-13.97, 4.23, 12.93], [-13.97, 2.82, 14.93], [-15.97, 1.41, 14.93], [-15.97, 0.0, 16.93], [-13.97, 4.23, 16.93], [-13.97, 2.82, 18.92], [0.0, 1.41, 18.92], [-0.01, 0.01, 20.94], [-13.97, 4.25, 20.84], [-13.95, 2.71, 22.68], [0.02, 1.38, 22.97], [-15.75, 5.65, 25.14], [-13.7, 4.27, 24.52], [-4.11, 2.08, 38.03], [-5.2, 3.9, 37.03], [-5.91, 1.12, 36.91], [-3.26, 0.31, 36.75], [-2.56, 3.1, 36.63], [-1.45, 4.95, 35.73], [-4.7, 2.52, 34.82], [-4.78, 5.31, 34.43], [-2.02, 1.13, 34.24], [-2.28, 3.85, 33.91], [-3.97, 1.46, 33.0], [-5.39, 3.49, 32.34], [-5.81, 0.67, 31.94], [-3.15, 5.26, 31.77], [-2.66, 2.47, 31.49], [-1.28, 4.38, 30.59], [-5.18, 2.44, 29.86], [-4.77, 5.21, 29.34], [-2.05, 0.61, 29.32], [-2.62, 3.43, 28.91], [-3.92, 1.44, 28.23], [-5.31, 3.18, 27.22], [-5.91, 0.48, 26.64], [-3.24, 5.24, 26.82], [-2.83, 2.32, 26.35], [-9.44, 2.08, 38.03], [-10.52, 3.9, 37.03], [-11.23, 1.12, 36.91], [-8.58, 0.31, 36.75], [-7.88, 3.1, 36.63], [-6.77, 4.95, 35.73], [-10.02, 2.52, 34.82], [-10.1, 5.31, 34.43], [-7.34, 1.13, 34.24], [-7.6, 3.85, 33.91], [-9.29, 1.46, 33.0], [-10.71, 3.49, 32.34], [-11.13, 0.67, 31.94], [-8.47, 5.26, 31.77], [-8.0, 2.49, 31.46], [-6.58, 4.42, 30.62], [-10.49, 2.6, 29.76], [-9.99, 5.38, 29.42], [-7.31, 0.69, 29.22], [-7.8, 3.54, 28.87], [-9.12, 1.63, 28.2], [-11.45, 4.94, 27.04], [-11.26, 2.02, 27.0], [-8.72, 5.41, 26.78], [-7.92, 2.53, 26.31], [-14.76, 2.08, 38.03], [-15.84, 3.9, 37.03], [-0.59, 1.12, 36.91], [-13.9, 0.31, 36.75], [-13.2, 3.1, 36.63], [-12.09, 4.95, 35.73], [-15.34, 2.52, 34.82], [-15.43, 5.31, 34.43], [-12.67, 1.13, 34.24], [-12.92, 3.85, 33.91], [-14.61, 1.46, 33.0], [-0.07, 3.49, 32.34], [-0.49, 0.67, 31.94], [-13.79, 5.26, 31.77], [-13.33, 2.49, 31.44], [-11.87, 4.42, 30.58], [-15.93, 2.53, 29.74], [-15.35, 5.23, 29.44], [-12.58, 0.72, 29.27], [-13.13, 3.53, 28.85], [-14.51, 1.49, 28.33], [-0.46, 3.94, 27.18], [-0.53, 1.15, 27.01], [-14.11, 5.39, 26.83], [-13.94, 2.51, 26.39]], "largest_force_eV_per_A": 0.024}, "notes_on_the_results": {"warnings": ["The joined cell has rearranged, moving an atom of Pd in Pd₄S by 1.7 Å, and another search could end elsewhere.", "The crystals have begun to react or mix, and the values include that. These atoms have lost at least half of their shortest bonds to their own crystal, and are bonded to the other: 1 Te of BeTe (from Be to Pd) and 1 Be of BeTe (from Te to Pd).", "In the joined cell, through much of the slab of Pd₄S, some distances between neighbours have changed by about 0.4 Å beyond any strain, so it may no longer have the structure that is named."]}, "run_times": ["structure search with the learned potential PET-MAD and D3 (155 atoms): 423 s on 16 vCPUs (AMD EPYC).", "r²SCAN+rVV10 potentials and edges of a bulk crystal in our DFT code (2 atoms): 4 s on 16 vCPUs (AMD EPYC).", "HSE06 band edges of a bulk crystal in our DFT code (2 atoms): 6 s on 16 vCPUs (Intel Xeon).", "r²SCAN+rVV10 relaxation of a slab in our DFT code, 5 runs (75 to 155 atoms): 87 to 1,643 s each on 16 vCPUs (AMD EPYC, Intel Xeon).", "r²SCAN+rVV10 single point of a slab in our DFT code, 5 runs (75 to 155 atoms): 98 to 443 s each on 16 vCPUs (Intel Xeon)."]}